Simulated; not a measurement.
{"series": "Adsorption of OH on fluorinated crystalline oxides", "what_changes": "the oxide", "about": "These values are gathered from the members' own records, and the series may have further members that aren't given here. A pair of members is compared in the methods that have both. The methods disagree on it if two put it in opposite orders, each by more than any stated margin, and it's otherwise too close to tell if one is within that margin. Signs are counted likewise. A percentage is null where the mean size is within the margin. Agreement between methods doesn't show that they're right.", "quantities": [{"quantity": "adsorption energy, in eV", "methods_and_checks": ["Plane-wave PAW DFT, with one adsorbate in a periodic slab's cell. A learned potential proposed the poses, r²SCAN+rVV10 relaxed the best, and the other functionals took its lowest structure, which they relaxed again on metals and left as it was elsewhere, so another form may be lower in them. Each value is for the lowest structure found in which the adsorbate stays whole, counted from the clean slab and the free adsorbate, and is negative for binding. A member that reacted in every start, or in effect in its lowest structure, is missing. Reactions weren't searched for and no barrier was calculated, so a member with no remark on a lower product may be only metastable too. Members can also differ in their cell, as each one's coverage shows, and unlike surfaces in their slab's thickness and in how fully they're ended."], "members": [{"member": "fluorinated MgO(111), with 13.1 bridging F per nm²", "note": "1.1 per nm²; hydrogen-bonded; its class is unchecked against measurements", "r²SCAN+rVV10": -0.13, "rev-vdW-DF2": -0.1, "RPBE-D3": -0.13, "HSE06-D3": -0.12, "ωB97M-V": -0.1}, {"member": "fluorinated α-Al₂O₃(0001), with 15.3 bridging F per nm²", "note": "0.7 per nm²; no bond to the surface; its class is unchecked against measurements", "r²SCAN+rVV10": -0.15, "rev-vdW-DF2": -0.11, "RPBE-D3": -0.13, "HSE06-D3": -0.12, "ωB97M-V": -0.12}, {"member": "α-cristobalite SiO₂(101) with 4.9 F per nm²", "note": "0.6 per nm²; no bond to the surface; its class is unchecked against measurements", "r²SCAN+rVV10": -0.29, "rev-vdW-DF2": -0.25, "RPBE-D3": -0.18, "HSE06-D3": -0.17, "ωB97M-V": -0.23}, {"member": "fluorinated anatase TiO₂(101), with 5.2 terminal F and 5.2 bridging F per nm²", "note": "0.9 per nm²; O bonded to the surface's Ti at 2.11 Å; its class is unchecked against measurements", "r²SCAN+rVV10": -0.31, "rev-vdW-DF2": -0.36, "RPBE-D3": -0.12, "HSE06-D3": -0.01, "ωB97M-V": -0.04}, {"member": "fluorinated wurtzite ZnO(10-10), with 11.9 F per nm²", "note": "0.7 per nm²; O bonded to the surface's Zn at 2.01 Å, with 4 Zn–F and 1 Zn–O bonds of the slab opened, reaching below the outermost atoms; counted from a metastable form of the clean slab; its class is unchecked against measurements; its own record has a doubt", "r²SCAN+rVV10": -1.64, "rev-vdW-DF2": -1.67, "RPBE-D3": -1.46, "HSE06-D3": -0.6}, {"member": "fluorinated β-Ga₂O₃(010), with 2.9 terminal F and 8.7 bridging F per nm²", "note": "0.7 per nm²; O bonded to the surface's Ga at 1.98 Å, hydrogen-bonded; counted from a metastable form of the clean slab; its class is unchecked against measurements", "r²SCAN+rVV10": -1.47, "rev-vdW-DF2": -1.35, "RPBE-D3": -1.09, "HSE06-D3": -1.27, "ωB97M-V": -1.28}, {"member": "fluorinated rutile GeO₂(110), with 5.6 terminal F and 5.6 bridging F per nm²", "note": "0.9 per nm²; hydrogen-bonded; its class is unchecked against measurements", "r²SCAN+rVV10": -0.32, "rev-vdW-DF2": -0.26, "RPBE-D3": -0.23, "HSE06-D3": -0.26, "ωB97M-V": -0.29}, {"member": "fluorinated bixbyite Y₂O₃(111), with 3.1 bridging F per nm²", "note": "0.5 per nm²; O bonded to the surface's Y at 2.31 Å, with 2 Y–F bonds of the slab opened; its class is unchecked against measurements; its own record has a doubt", "r²SCAN+rVV10": -1.97, "rev-vdW-DF2": -2.15, "RPBE-D3": -1.89, "HSE06-D3": -1.69}, {"member": "fluorinated monoclinic ZrO₂(-111), with 18.0 F per nm²", "note": "0.8 per nm²; O bonded to the surface's Zr at 2.27 Å, hydrogen-bonded; counted from a metastable form of the clean slab; its class is unchecked against measurements", "r²SCAN+rVV10": -0.83, "rev-vdW-DF2": -0.79, "RPBE-D3": -0.45, "HSE06-D3": -0.66, "ωB97M-V": -0.69}, {"member": "fluorinated bixbyite In₂O₃(111), with 3.4 bridging F per nm²", "note": "0.6 per nm²; O bonded to the surface's In at 2.27 Å; its class is unchecked against measurements", "r²SCAN+rVV10": -1.3, "rev-vdW-DF2": -1.37, "RPBE-D3": -1.11, "HSE06-D3": -0.95, "ωB97M-V": -0.92}, {"member": "fluorinated rutile SnO₂(110), with 4.7 terminal F and 4.7 bridging F per nm²", "note": "0.8 per nm²; O bonded to the surface's Sn at 2.32 Å, hydrogen-bonded; its class is unchecked against measurements", "r²SCAN+rVV10": -0.63, "rev-vdW-DF2": -0.52, "RPBE-D3": -0.27, "HSE06-D3": -0.42, "ωB97M-V": -0.49}, {"member": "fluorinated hexagonal La₂O₃(0001), with 15.0 F per nm²", "note": "0.8 per nm²; O bonded to the surface's La at 2.49 Å, with 1 La–F bond of the slab opened; counted from a metastable form of the clean slab; its class is unchecked against measurements", "r²SCAN+rVV10": -1.64, "rev-vdW-DF2": -1.7, "RPBE-D3": -1.47, "HSE06-D3": -1.33, "ωB97M-V": -1.51}, {"member": "fluorinated monoclinic HfO₂(-111), with 18.3 F per nm²", "note": "0.8 per nm²; O bonded to the surface's Hf at 2.07 Å, with 3 Hf–O and 2 Hf–F bonds of the slab opened, reaching below the outermost atoms; counted from a metastable form of the clean slab; its class is unchecked against measurements", "r²SCAN+rVV10": -0.9, "rev-vdW-DF2": -1.2, "RPBE-D3": -1.17, "HSE06-D3": -0.7, "ωB97M-V": -0.61}], "agreement": {"margin": 0.05, "all methods": {"on_each_member's_sign": {"agree": 12, "disagree": 0, "too_close_to_tell": 1}, "on_each_pair's_order": {"agree": 60, "disagree": 11, "too_close_to_tell": 7}}, "rev-vdW-DF2 against r²SCAN+rVV10": {"on_each_member's_sign": {"agree": 13, "disagree": 0}, "on_each_pair's_order": {"agree": 72, "disagree": 0, "too_close_to_tell": 6}, "mean_difference": -0.0192, "mean_absolute_difference_as_percent_of_the_mean_size": 9.8, "mean_absolute_difference_in_changes_between_members_as_percent_of_their_mean_size": 17.0}, "RPBE-D3 against r²SCAN+rVV10": {"on_each_member's_sign": {"agree": 13, "disagree": 0}, "on_each_pair's_order": {"agree": 65, "disagree": 2, "too_close_to_tell": 11}, "mean_difference": 0.145, "mean_absolute_difference_as_percent_of_the_mean_size": 20.9, "mean_absolute_difference_in_changes_between_members_as_percent_of_their_mean_size": 26.2}, "HSE06-D3 against r²SCAN+rVV10": {"on_each_member's_sign": {"agree": 12, "disagree": 0, "too_close_to_tell": 1}, "on_each_pair's_order": {"agree": 64, "disagree": 6, "too_close_to_tell": 8}, "mean_difference": 0.252, "mean_absolute_difference_as_percent_of_the_mean_size": 28.3, "mean_absolute_difference_in_changes_between_members_as_percent_of_their_mean_size": 32.3}, "ωB97M-V against r²SCAN+rVV10": {"on_each_member's_sign": {"agree": 10, "disagree": 0, "too_close_to_tell": 1}, "on_each_pair's_order": {"agree": 48, "disagree": 3, "too_close_to_tell": 4}, "mean_difference": 0.154, "mean_absolute_difference_as_percent_of_the_mean_size": 21.2, "mean_absolute_difference_in_changes_between_members_as_percent_of_their_mean_size": 21.5}}}]}